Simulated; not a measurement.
{"formula": "GePO3F", "space_group": "P2_1/c", "property": "Bader charges", "method": {"name": "r²SCAN+rVV10, with Bader's analysis of the density", "program": "our DFT code", "known_error": "In our tests on over 100 crystals, our DFT code's and VASP's mean charges of an element differed by 0.01 e in the median, and by about 0.3 e at most, in perchlorates, where our DFT code's match a calculation with all the electrons."}, "notes": ["A Bader charge is not an oxidation state: in a salt it's usually smaller, and in an alloy it also counts how the atoms share the space.", "Our own script averages the atoms' charges, and gives any maximum of the density on a bond between two like atoms of a non-metal or metalloid to those atoms.", "The remaining notes are on the crystal's structure and ground state.", "The gap in r²SCAN+rVV10 is typically 20 to 30% too narrow, by our tests."], "structure": {"cell": {"a": 4.5, "b": 12.411, "c": 6.158, "beta": 100.85}, "sites": [["Ge", "4e", -0.0003, 0.133, 0.2981], ["P", "4e", 0.4044, 0.6485, 0.8403], ["O", "4e", 0.2135, 0.7317, 0.6985], ["O", "4e", 0.2344, 0.5812, 0.9838], ["O", "4e", 0.2976, 0.1944, 0.5375], ["F", "4e", 0.4883, 0.5675, 0.6695]], "relaxed_in": "r²SCAN+rVV10", "starting_structure": "a guess, made by putting other elements into another crystal's structure, and relaxing or resizing it with learned potentials"}, "values": {"mean_charges_e": {"Ge": 1.46, "P": 3.91, "O": -1.51, "F": -0.84}, "mean_basin_volumes_Å3": {"Ge": 20.7, "P": 2.7, "O": 14.9, "F": 16.1}}, "ground_state": {"method": "r²SCAN+rVV10", "program": "our DFT code", "energy_above_hull_meV_per_atom": 0, "magnetic_order": "none"}, "run_times": {"this_property": ["Our DFT code, r²SCAN+rVV10 single point with Bader charges (24 atoms, 120 k-points): 23 s on 16 vCPUs (AMD EPYC)."]}}